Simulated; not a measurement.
{"property": "nucleation of a metal on a surface: a small cluster, flat against heaped", "metal": "Au", "atoms": 6, "substrate": "bare Si(100), with buckled dimers (p(2×2))", "series": ["Au clusters on bare Si(100), with buckled dimers (p(2×2)), by the number of atoms", "Clusters of 6 atoms on bare Si(100), with buckled dimers (p(2×2)), by the metal", "Clusters of 6 Au atoms, by the substrate"], "slab": "The slab was cut from the bulk crystal, with 7 atomic layers and an H-capped back. The lowest 2 layers and their H are held. Its cell has 72 atoms. The p(2×2) buckling stands in for the real face's closely related c(4×2).", "method": "Plane-wave PAW DFT, with a dipole correction, a 2×2 k-mesh shifted off Γ and 0.03 eV of Gaussian smearing, from which the energies are extrapolated to none. r²SCAN+rVV10 (cutoff 510 eV) chose the structures. PBEsol (510 eV) and rev-vdW-DF2 (510 eV) relaxed those again wherever they give a value, with no wider search. All are on r²SCAN+rVV10's lattice. HSE06+D3(BJ) (510 eV) gives single points on r²SCAN+rVV10's structures. In the DFT code each final energy had a search for lower electronic states with collinear spins, which doesn't try every magnetic order. There is no spin–orbit, zero-point or thermal term, and no vibrations were calculated. The free atom is in each method's lowest state, which needn't be the real atom's.", "search": "The learned potentials PET-MAD-S v1.6.0 and PET-OMat-S v1.0.0 (with D3) and a third one relaxed 530 random, grown and altered starts, and any that split or came within 4.3 Å of its periodic image was dropped. r²SCAN+rVV10 at 450 eV on a 1×1 k-mesh shifted off Γ began to relax 24 of their low structures, and went on with 6, of which 4 had the full settings. A potential also chose some of the relaxations' steps, but every structure here ends on DFT's own forces (at most 0.06 eV/Å, or 0.08 in the other relaxed methods).", "definitions": "A cluster is heaped if an atom sits on top of others, or stands over 1.2 Å above one and clearly further from the slab, so an upright one counts. Any other is called flat, and can be tilted, puckered or even three-dimensional. Either may be a saddle. One under which a bond of the slab has parted counts apart, as reacted. Reactions, alloying and defects weren't searched for. But for their difference, the energies are of the lower of flat and heaped, and a positive binding is a gain.", "known_errors": "This method missed our own marks against measurements. In r²SCAN+rVV10, dimers' binding on metals had a median error of 47% (0.09 eV; always guessing the measured median gives 34%), too strong in 6 of 14, with the right sign in 10 of 11 changes over 0.1 eV. Lone atoms' binding, nearly all on metals, had a median error of 26% (0.53 eV; always guessing the measured median gives 15%), too strong in 21 of 26, with the right sign in 48 of 62 changes over 0.1 eV. Whether the flat cluster of six is the lower gave the observed wetting in 50 of 59 pairs, and wrongly said 'wets' in 9 and 'does not wet' in 0, while guessing that metals alone are wetted gets 50. No nitride, silica or passivated face was among these. A search of twice the effort from another seed, on 25 random pairs of this sort, ended over 0.1 eV lower for 8 of 129 structures and as much higher for 1 (by at most 1.2 eV, or 11% of that one's binding against free atoms). It found 6 forms that the first hadn't, and missed 3. With a denser mesh (and a metal one layer thicker) or a wider sheet, the binding per atom of 12 clusters of four against free atoms moved by at most 0.09 eV (2%). Heaped less flat moved by at most 0.11 eV (10% of its mean size), but for one case whose new search missed the lowest heap, by 2.0 eV.", "doubts": ["Some of these results are doubtful; see the notes after them."], "energies_eV": {"heaped less flat, for the whole cluster (positive if flat is lower)": {"r²SCAN+rVV10": 0.96, "PBEsol": 1.06, "rev-vdW-DF2": 0.8, "HSE06+D3(BJ)": 0.97}, "binding per atom, against lone adatoms": {"r²SCAN+rVV10": 0.12, "PBEsol": 0.2, "rev-vdW-DF2": 0.13, "HSE06+D3(BJ)": 0.17}, "binding of the last atom, against a lone adatom": {"r²SCAN+rVV10": 0.33, "PBEsol": 0.23, "rev-vdW-DF2": 0.18}, "energy per atom over the bulk metal": {"r²SCAN+rVV10": -0.05, "PBEsol": -0.05, "rev-vdW-DF2": -0.09}, "binding per atom, against free atoms": {"r²SCAN+rVV10": 3.87, "PBEsol": 3.79, "rev-vdW-DF2": 3.46, "HSE06+D3(BJ)": 3.56}, "binding against two clusters, of 4 and 2 atoms": {"r²SCAN+rVV10": 0.69, "PBEsol": 0.65, "rev-vdW-DF2": 0.57, "HSE06+D3(BJ)": 0.91}, "binding against two clusters, of 3 and 3 atoms": {"r²SCAN+rVV10": 0.65, "PBEsol": 1.1, "rev-vdW-DF2": 0.9}}, "agreement_on_the_sign": {"heaped less flat, for the whole cluster (positive if flat is lower)": "all 4 methods agree", "binding per atom, against lone adatoms": "all 4 methods agree"}, "reacted_over_the_lowest_intact_in_r²SCAN+rVV10_eV": -0.57, "structures_in_r²SCAN+rVV10": {"surface_cell_ang": [[10.87, 0.0], [0.0, 10.87]], "flat": {"shape": "planar", "raised_atoms": 0, "distances_between_neighbours_ang": [2.71, 2.71, 2.73, 2.76, 2.76, 2.77, 2.77, 3.0, 3.0], "each_atom's_nearest_in_the_slab_ang": ["Si 2.37", "Si 2.41, Si 2.72", "Si 2.41, Si 2.72", "Si 2.33", "Si 2.37", "Si 2.33"], "heights_over_the_clean_slab's_highest_atom_but_H_ang": [1.34, 1.08, 1.08, 1.23, 1.34, 1.23], "largest_move_of_a_slab_atom_but_H_ang": 0.66, "bader_charge_e": -2.54, "atoms'_Hirshfeld_moments_muB": [0.0, 0.0, 0.0, 0.0, 0.0, 0.0], "moment_of_the_cell_muB": 0.0, "highest_filled_and_lowest_empty_level_on_the_mesh_from_the_vacuum_eV": [-5.35, -4.61], "binding_within_the_cluster_lifted_off_and_frozen_eV": 10.95, "binding_of_that_frozen_cluster_to_the_slab_eV": 12.27, "distance_to_its_periodic_image_ang": 5.9, "atoms_from_its_middle_ang": ["Au 0.34 -1.32 0.13", "Au -2.50 -0.38 -0.14", "Au 2.50 0.38 -0.14", "Au -1.86 -3.00 0.01", "Au -0.34 1.32 0.13", "Au 1.86 3.00 0.01"], "nearest_slab_atoms_ang": ["Si -0.86 -4.55 -1.41", "Si 0.86 4.55 -1.41", "Si 1.85 -1.88 -1.61", "Si -1.85 1.88 -1.61", "Si -4.51 -0.83 -1.37", "Si 4.52 0.83 -1.37", "Si 2.83 -0.08 -2.80", "Si -2.83 0.08 -2.80", "Si -0.06 2.86 -2.79", "Si 0.06 -2.86 -2.79"]}, "heaped": {"shape": "three-dimensional", "raised_atoms": 1, "distances_between_neighbours_ang": [2.68, 2.73, 2.73, 2.75, 2.76, 2.81, 2.81, 2.84, 2.85], "each_atom's_nearest_in_the_slab_ang": ["Si 2.30", "Si 2.33", "Si 4.94", "Si 2.30", "Si 2.36", "Si 2.29"], "heights_over_the_clean_slab's_highest_atom_but_H_ang": [1.71, 1.27, 3.58, 1.67, 1.7, 1.73], "largest_move_of_a_slab_atom_but_H_ang": 0.72, "bader_charge_e": -2.61, "atoms'_Hirshfeld_moments_muB": [0.0, 0.0, 0.0, 0.0, 0.0, 0.0], "moment_of_the_cell_muB": 0.0, "highest_filled_and_lowest_empty_level_on_the_mesh_from_the_vacuum_eV": [-5.1, -4.47], "binding_within_the_cluster_lifted_off_and_frozen_eV": 10.37, "binding_of_that_frozen_cluster_to_the_slab_eV": 11.89, "distance_to_its_periodic_image_ang": 5.0, "atoms_from_its_middle_ang": ["Au -2.72 -0.29 -0.23", "Au 3.48 1.29 -0.67", "Au -0.68 -0.27 1.64", "Au -0.68 -2.22 -0.27", "Au 1.32 -0.24 -0.25", "Au -0.73 1.73 -0.21"], "nearest_slab_atoms_ang": ["Si -1.10 2.84 -2.18", "Si -3.88 0.21 -2.16", "Si -0.17 -3.46 -2.15", "Si 5.23 1.86 -2.10", "Si 2.51 -0.70 -2.23", "Si 3.51 1.01 -3.52"]}, "reacted": {"shape": "planar", "distances_between_neighbours_ang": [2.72, 2.77, 2.77, 2.8, 2.8, 2.87, 3.18], "each_atom's_nearest_in_the_slab_ang": ["Si 2.54, Si 2.60", "Si 2.32", "Si 2.41", "Si 2.42, Si 2.44", "Si 2.38, Si 2.38", "Si 2.44"], "heights_over_the_clean_slab's_highest_atom_but_H_ang": [1.3, 1.24, 1.2, 0.92, 1.09, 0.88], "slab_bonds_parted": {"Si–Si": 1}, "largest_move_of_a_slab_atom_but_H_ang": 1.31, "bader_charge_e": -2.86, "atoms'_Hirshfeld_moments_muB": [0.0, 0.0, 0.0, 0.0, 0.0, 0.0], "moment_of_the_cell_muB": 0.0, "highest_filled_and_lowest_empty_level_on_the_mesh_from_the_vacuum_eV": [-5.2, -4.58], "distance_to_its_periodic_image_ang": 4.3, "atoms_from_its_middle_ang": ["Au -0.22 -1.10 0.20", "Au -1.03 1.55 0.13", "Au 1.67 0.96 0.10", "Au -2.99 -0.94 -0.19", "Au -0.04 -3.96 -0.01", "Au 2.60 3.50 -0.22"], "nearest_slab_atoms_ang": ["Si -2.11 2.92 -1.39", "Si -1.67 -2.73 -1.21", "Si 1.12 -5.72 -1.13", "Si 1.59 -0.79 -1.55", "Si -4.80 0.20 -1.31", "Si 4.19 1.94 -1.23", "Si 2.55 1.05 -2.70", "Si -0.28 -1.60 -2.74", "Si -3.15 1.23 -2.67"]}}, "states_in_HSE06+D3(BJ)": {"flat": {"moment_of_the_cell_muB": 0.0, "highest_filled_and_lowest_empty_level_on_the_mesh_from_the_vacuum_eV": [-5.4, -4.44]}, "heaped": {"moment_of_the_cell_muB": 0.0, "highest_filled_and_lowest_empty_level_on_the_mesh_from_the_vacuum_eV": [-5.1, -4.12]}, "clean slab": {"band_edges_from_the_vacuum_on_a_2x2_mesh_through_Gamma_eV": [-5.52, -4.79]}, "D3's_part_of_heaped_less_flat_which_can_jump_with_coordination_eV": 0.4}, "lone_adatom": {"binding_against_the_free_atom_eV": {"r²SCAN+rVV10": 3.75, "PBEsol": 3.59, "rev-vdW-DF2": 3.33, "HSE06+D3(BJ)": 3.39}, "in_r²SCAN+rVV10": {"each_atom's_nearest_in_the_slab_ang": ["Si 2.40, Si 2.44"], "heights_over_the_clean_slab's_highest_atom_but_H_ang": [0.76], "largest_move_of_a_slab_atom_but_H_ang": 0.86, "bader_charge_e": -0.5, "atoms'_Hirshfeld_moments_muB": [0.0], "moment_of_the_cell_muB": 1.0, "highest_filled_and_lowest_empty_level_on_the_mesh_from_the_vacuum_eV": [-5.2, -4.73]}}, "free_atom's_unpaired_electrons": {"r²SCAN+rVV10": 1.0, "PBEsol": 1.0, "rev-vdW-DF2": 1.0, "HSE06+D3(BJ)": 1.0}, "bulk_metal_cohesive_energy_eV": {"r²SCAN+rVV10": 3.82, "PBEsol": 3.73, "rev-vdW-DF2": 3.37}, "clean_slab_in_r²SCAN+rVV10": {"band_edges_from_the_vacuum_on_a_2x2_mesh_through_Gamma_eV": [-5.36, -4.98]}, "other_runs": "Those of the lone adatom, the clean slab and the other references are in this pair's record of two atoms, and each smaller cluster's in its own.", "notes_on_the_results": {"doubts": ["Under the lone adatom, a slab atom over 4.5 Å away moved by 0.5 Å, so its energy may include a change of the surface itself.", "With 6 Au a learned potential gave a lower structure that came too near its periodic image, such as an endless chain, so a larger cell may hold a lower and longer shape.", "With 3, 4 and 6 Au a reacted structure lies lower in r²SCAN+rVV10, so the intact ones that the energies use are only metastable.", "The program questioned the state or energy of the lone adatom in HSE06+D3(BJ) (dispersion_reference_change) and the clean slab in HSE06+D3(BJ) (dispersion_reference_change)."]}, "run_times": ["relaxations with a learned potential, and not DFT, 5 runs (78 atoms): 1 to 24 s each on one shared H100.", "search for a cluster's structures on the learned potential PET-MAD-S v1.6.0 (78 atoms): 531 s on 8 vCPUs (AMD EPYC).", "search for a cluster's structures on the learned potential PET-OMat-S v1.0.0 (78 atoms): 378 s on 8 vCPUs (Intel Xeon).", "r²SCAN+rVV10 points of a first look at a cluster, in the DFT code, 11 runs (78 atoms): 51 to 292 s each on 8 vCPUs (AMD EPYC, Intel Xeon).", "r²SCAN+rVV10 points of a first look at a cluster (first steps chosen on PET-OMat-S v1.0.0, corrected to them), in the DFT code, 7 runs (78 atoms): 103 to 250 s each on 8 vCPUs (AMD EPYC, AMD EPYC 9755, Intel Xeon).", "r²SCAN+rVV10 points of a first look at a cluster (first steps chosen on PET-MAD-S v1.6.0, corrected to them), in the DFT code, 6 runs (78 atoms): 91 to 166 s each on 8 vCPUs (AMD EPYC, Intel Xeon).", "r²SCAN+rVV10 points that relax a cluster, in the DFT code, 2 runs (78 atoms): 61 s each on 8 vCPUs (AMD EPYC, AMD EPYC 9755).", "r²SCAN+rVV10 points that relax a cluster (first steps chosen on PET-OMat-S v1.0.0, corrected to them), in the DFT code, 2 runs (78 atoms): 146 to 513 s each on 8 vCPUs (AMD EPYC 9755, Intel Xeon).", "r²SCAN+rVV10 points that relax a cluster (first steps chosen on PET-MAD-S v1.6.0, corrected to them), in the DFT code, 2 runs (78 atoms): 165 to 179 s each on 8 vCPUs (AMD EPYC).", "r²SCAN+rVV10 points that relax a cluster, with the search for lower states, in the DFT code (78 atoms): 188 s on 16 vCPUs (AMD EPYC).", "r²SCAN+rVV10 points that relax a cluster, with the search for lower states (first steps chosen on PET-OMat-S v1.0.0, corrected to them), in the DFT code, 2 runs (78 atoms): 259 to 596 s each on 16 vCPUs (AMD EPYC, Intel Xeon).", "r²SCAN+rVV10 points that relax a cluster, with the search for lower states (first steps chosen on PET-MAD-S v1.6.0, corrected to them), in the DFT code (78 atoms): 571 s on 16 vCPUs (Intel Xeon).", "PBEsol points that relax a cluster, with the search for lower states, in the DFT code (78 atoms): 150 s on 16 vCPUs (Intel Xeon).", "rev-vdW-DF2 points that relax a cluster, with the search for lower states, in the DFT code (78 atoms): 260 s on 16 vCPUs (Intel Xeon).", "HSE06+D3(BJ) single point of a cluster on its slab, with the search for lower states, in the DFT code, 2 runs (78 atoms): 811 to 991 s each on 32 vCPUs (AMD EPYC 9755).", "r²SCAN+rVV10 single points of a cluster lifted off its slab, with the search for lower states, in the DFT code, 2 runs (6 atoms): 176 to 211 s each on 8 vCPUs (AMD EPYC 9755).", "PBEsol points that relax a cluster, with the search for lower states (first steps chosen on PET-OMat-S v1.0.0, corrected to them), in the DFT code (78 atoms): 173 s on 16 vCPUs (Intel Xeon).", "rev-vdW-DF2 points that relax a cluster, with the search for lower states (first steps chosen on PET-OMat-S v1.0.0, corrected to them), in the DFT code (78 atoms): 284 s on 16 vCPUs (Intel Xeon 6975P-C)."]}